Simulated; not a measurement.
{"subject": "Segregation of P to the Σ13 (510)[001] symmetric tilt boundary of Mo (bcc)", "series": ["Guests at the Σ13 (510)[001] symmetric tilt boundary of Mo (bcc), in which the guest changes", "P at the grain boundaries of Mo (bcc), in which the boundary changes", "P at the Σ13 (510)[001] symmetric tilt boundary of bcc metals, in which the host changes"], "method": "Plane-wave PAW r²SCAN, at a cutoff of 450 eV, with no spin–orbit coupling, zero-point energy or entropy. The periodic cell has 126 sites and one guest for every 0.76 nm² of the boundary, 9.3 Å from its images. Its size is fixed, and its second boundary, whose atoms are held, is 13.2 Å away. The learned potential PET-MAD proposed forms at the boundary from 62 starts. r²SCAN relaxed 4 of those forms, mostly the likeliest to be lowest. The perfect crystal, in a cell of 128 sites, was searched likewise. The starts had the guest both on sites and in holes, and an atom that it replaces goes to the perfect crystal. A guest beside a vacancy wasn't tried, and a large one may lie lower there. Relaxations ran to 0.015 eV/Å, looser than the program's default, on 6 k-points with a Gaussian smearing of 0.25 eV. Each energy is a single point on 30 k-points, at a smearing of 0.15 eV, with a search for lower electronic states, extrapolated to no smearing. In those the program solves a few k-points and interpolates to the rest, which isn't its default, and the search's trials take a coarser mesh. The other cells' meshes are about as dense. The other methods are such single points on r²SCAN's lowest structures, scaled to their own volume of Mo: PBEsol (300 eV, lengths × 0.9932) and RPBE (300 eV, lengths × 1.008). Neighbours are an element's atoms up to 1.25 times as far as its nearest. A segregation energy is a form's energy less that of the guest's lowest form in the perfect crystal, so a negative one means that the boundary binds it. Whether the guest would dissolve or precipitate isn't tested.", "known_errors": "In our tests on 14 cases in metals, twice the area moved the lowest segregation energy by 0.04 eV on average (6% of the mean size, and at most 0.20 eV), and the change in the work of separation by 0.05 eV on average (5% of the mean size, and at most 0.39 eV). Harder searches on other potentials found a form over 0.05 eV lower, in the bulk or at the boundary, in none of 40 random cases, and on the faces in 1 of 40.", "lab_check": "This sort missed its lab check, of segregation energies in metals. Differences between guests' enthalpies in one metal were off by 0.43 eV, or 139% of their measured size. The median of three of our higher-energy boundaries stood for a polycrystal. Ours is the lowest site's energy at 0 K, while a measurement is made hot, and averages over many sites.", "clean_boundary": {"method": "r²SCAN", "crystal": "bcc", "sigma": 13, "disorientation_deg": 22.62, "energy_J_m2": 1.951, "excess_volume_A": 0.21, "work_of_separation_J_m2": 4.9, "roomiest_hole_radius_A": 2.31, "roomiest_hole_radius_in_the_bulk_A": 1.76, "repeat_in_coincidence_cells": 1, "found_by": "A search of 3,068 trials on interatomic potentials, ranked by the learned PET-MAD, varied the grains' slide, the boundary's number of atoms and its repeat, at the crystal's composition. r²SCAN relaxed the lowest candidates, and this is the lowest of those that ended soundly, or the simplest that ties with it."}, "in_the_perfect_crystal": [{"form": "in place of Mo", "r²SCAN": {"site_without_the_guest": {"neighbours": "14 Mo at a mean 2.91 Å", "Voronoi_volume_A3": 15.6}, "guest_to_neighbours_A": {"Mo": [2.72, 2.72, 2.72, 2.72, 2.72, 2.72, 2.72, 2.72, 3.14, 3.14, 3.14, 3.14, 3.14, 3.14]}, "guest_Voronoi_volume_A3": 15.5, "largest_move_of_the_host_A": 0.01, "guest_Bader_charge_e": -1.04}}], "at_the_boundary": [{"form": "interstitial, on the plane", "such_places_per_nm2": 3.95, "r²SCAN": {"nearest_site_of_the_clean_cell_A": 2.28, "guest_to_neighbours_A": {"Mo": [2.43, 2.43, 2.46, 2.46, 2.46, 2.46, 2.46, 2.46]}, "guest_Voronoi_volume_A3": 12.3, "largest_move_of_the_host_A": 0.19, "guest_Bader_charge_e": -1.29, "segregation_energy_eV": -2.47}}, {"form": "in place of Mo, 1.3 Å from the plane", "such_places_per_nm2": 7.9, "r²SCAN": {"site_without_the_guest": {"neighbours": "10 Mo at a mean 2.78 Å", "Voronoi_volume_A3": 16.1}, "guest_to_neighbours_A": {"Mo": [2.47, 2.49, 2.49, 2.6, 2.61, 2.64, 2.65, 2.75, 3.05]}, "guest_Voronoi_volume_A3": 14.5, "largest_move_of_the_host_A": 0.27, "guest_Bader_charge_e": -1.13, "segregation_energy_eV": -1.93}}, {"form": "in place of Mo, on the plane (the tightest site)", "such_places_per_nm2": 3.95, "r²SCAN": {"site_without_the_guest": {"neighbours": "13 Mo at a mean 2.84 Å", "Voronoi_volume_A3": 15.0}, "guest_to_neighbours_A": {"Mo": [2.54, 2.54, 2.59, 2.59, 2.64, 2.64, 2.79, 2.79, 2.95, 2.95, 3.14]}, "guest_Voronoi_volume_A3": 14.4, "largest_move_of_the_host_A": 0.14, "guest_Bader_charge_e": -1.06, "segregation_energy_eV": -1.12}}, {"form": "in place of Mo, 0.6 Å from the plane (the roomiest site)", "such_places_per_nm2": 3.95, "r²SCAN": {"site_without_the_guest": {"neighbours": "15 Mo at a mean 3.09 Å", "Voronoi_volume_A3": 18.9}, "guest_off_that_site_A": 0.65, "guest_to_neighbours_A": {"Mo": [2.54, 2.56, 2.59, 2.6, 2.93, 3.09]}, "guest_Voronoi_volume_A3": 18.8, "largest_move_of_the_host_A": 0.1, "guest_Bader_charge_e": -0.95, "segregation_energy_eV": 0.41}}], "lowest_form": {"segregation_energy_eV": {"r²SCAN": -2.47, "PBEsol": -2.25, "RPBE": -2.3}, "agreement": "The methods agree on the sign. In r²SCAN, PBEsol and RPBE the boundary binds the guest. They span 0.22 eV, or 9% of the largest."}, "cohesion": {"method": "The cell is parted at the weakest cut that was found for the clean boundary (others may be as weak) by 13 Å of vacuum, with a dipole correction, and relaxed. The change in the work of separation is the guest's energy on the faces less that in its lowest form at the boundary (Rice and Wang's measure), so a positive one strengthens it and a negative one embrittles it. This is ideal brittle parting, with no plasticity, and it matters only as far as the guest gathers there. r²SCAN relaxed 3 of the potential's forms on the faces.", "lab_check": "This sort passed its lab check, of the sign of a guest's effect on cohesion in metals. Most of those measurements are loose, and the size of the change is unchecked.", "with_the_guest_in_its_lowest_form_on_or_just_under_either_face": {"form": "added, 0.3 Å beyond the outermost plane of a face", "r²SCAN": {"guest_to_neighbours_A": {"Mo": [2.48, 2.48, 2.5, 2.5, 2.62]}, "largest_move_of_the_host_A": 0.25, "guest_Bader_charge_e": -1.05, "change_in_work_function_eV": 0.13, "segregation_energy_eV": -3.45}, "change_in_work_of_separation_eV_per_guest": {"r²SCAN": -0.98, "PBEsol": -0.79, "RPBE": -0.86}, "at_this_coverage": {"r²SCAN": {"J_m2": -0.21, "percent_of_the_clean_work": -4.2}}, "agreement": "The methods agree on the sign. In r²SCAN, PBEsol and RPBE it lowers the work of separation of the boundary. They span 0.19 eV, or 19% of the largest."}, "with_the_guest_left_where_that_cut_finds_it": "the same form"}, "structure": {"about": "The lowest form at the boundary, relaxed in r²SCAN, in Å, from the guest outwards. The boundary is normal to z.", "cell": [[4.726, 8.033, 0.0], [-4.726, 8.033, 0.0], [0.0, 0.0, 26.383]], "atoms": "P 0.00 0.00 0.00; Mo 1.63 -1.80 0.00; Mo -1.64 -1.80 0.00; Mo -1.61 1.28 1.33; Mo 1.61 1.29 -1.33; Mo 1.62 1.28 1.33; Mo -1.62 1.28 -1.33; Mo 0.00 -0.63 2.38; Mo 0.00 -0.63 -2.38; Mo 0.00 3.08 0.00; Mo 3.16 -0.62 -2.25; Mo 3.16 -0.61 2.25; Mo -3.16 -0.62 2.25; Mo -3.17 -0.61 -2.25; Mo 0.00 -3.59 1.64; Mo 0.00 -3.59 -1.64; Mo 0.00 2.56 3.01; Mo 0.00 2.56 -3.01; Mo 1.59 -2.41 -3.50; Mo 1.59 -2.41 3.50; Mo -1.59 -2.41 -3.50; Mo -1.59 -2.41 3.50; Mo 1.58 0.67 4.22; Mo -1.58 0.67 -4.22; Mo 1.58 0.67 -4.22; Mo -1.58 0.67 4.22; Mo 1.57 4.43 1.63; Mo -1.57 4.43 -1.63; Mo 1.57 4.43 -1.63; Mo -1.57 4.43 1.63; Mo 3.16 2.57 3.00; Mo -3.17 2.57 3.00; Mo 3.16 2.57 -3.00; Mo -3.17 2.57 -3.00; Mo 1.57 -4.94 0.00; Mo -1.57 -4.94 0.00; Mo 0.00 -1.17 5.39; Mo 0.00 -1.18 -5.39; Mo 0.00 6.23 0.00; Mo 1.57 3.79 -4.78; Mo -1.58 3.79 -4.78; Mo 1.57 3.79 4.78; Mo -1.58 3.79 4.78; Mo 0.00 1.93 6.02; Mo 0.00 1.93 -6.02; Mo 3.15 -1.17 5.37; Mo 3.15 -1.17 -5.37; Mo -3.15 -1.17 5.37; Mo -3.15 -1.17 -5.37; Mo 0.00 -4.24 4.78; Mo 0.00 -4.24 -4.78; Mo 0.00 5.63 3.48; Mo 0.00 5.63 -3.48; Mo 0.00 -6.79 1.27; Mo -0.01 -6.79 -1.27; Mo 3.15 1.93 6.01; Mo -3.15 1.93 6.01; Mo 3.15 1.93 -6.02; Mo -3.15 1.93 -6.02; Mo -1.58 0.06 7.23; Mo -1.58 0.06 -7.23; Mo 1.58 0.06 7.23; Mo 1.57 0.06 -7.23; Mo 1.58 -3.02 6.62; Mo -1.58 -3.02 6.62; Mo 1.58 -3.02 -6.62; Mo -1.58 -3.02 -6.62; Mo 0.00 5.01 6.62; Mo 0.00 5.01 -6.62; Mo 0.00 -7.36 -4.20; Mo 0.00 -7.36 4.20; Mo -1.58 3.16 7.89; Mo 1.58 3.16 7.89; Mo 1.57 3.16 -7.89; Mo -1.58 3.16 -7.89; Mo 0.00 -1.80 8.48; Mo 0.00 -1.80 -8.48; Mo 0.00 1.33 9.04; Mo 0.00 1.33 -9.04; Mo 3.15 -1.80 8.47; Mo -3.15 -1.80 8.47; Mo 3.15 -1.80 -8.47; Mo -3.15 -1.80 -8.47; Mo 0.00 -4.88 7.89; Mo 0.00 -4.88 -7.89; Mo 3.15 1.33 9.04; Mo -3.15 1.33 9.04; Mo 3.15 1.33 -9.04; Mo -3.15 1.33 -9.04; Mo 1.58 -0.56 10.23; Mo -1.58 -0.56 10.23; Mo 1.57 -0.57 -10.23; Mo -1.58 -0.56 -10.23; Mo -1.58 -3.65 9.75; Mo 1.58 -3.65 9.75; Mo -1.58 -3.65 -9.75; Mo 1.57 -3.65 -9.75; Mo 0.00 4.39 9.75; Mo 0.00 4.39 -9.75; Mo 0.00 -7.97 7.22; Mo 0.00 -7.97 -7.22; Mo 1.57 2.61 11.01; Mo -1.58 2.61 11.01; Mo 1.57 2.61 -11.01; Mo -1.58 2.61 -11.02; Mo 0.00 -2.45 11.58; Mo 0.00 -2.45 -11.59; Mo 0.00 0.75 11.92; Mo 0.00 0.75 -11.92; Mo 3.15 -2.45 11.58; Mo -3.15 -2.45 11.58; Mo 3.15 -2.45 -11.59; Mo -3.15 -2.45 -11.59; Mo 0.00 -5.43 11.01; Mo 0.00 -5.43 -11.01; Mo 3.15 0.75 11.92; Mo -3.15 0.75 11.92; Mo 3.15 0.75 -11.92; Mo -3.15 0.75 -11.92; Mo 0.00 7.47 10.22; Mo 0.00 7.47 -10.23; Mo 1.57 -1.09 13.19; Mo -1.58 -1.09 13.19; Mo 0.00 3.80 13.19; Mo 1.57 -4.23 13.19; Mo -1.58 -4.23 13.19; Mo 0.00 6.95 13.19"}, "run_times": ["relaxations with the learned potential PET-MAD, which propose the guest's sites, 3 runs (126 to 128 atoms): 111 to 185 s each on 16 vCPUs (AMD EPYC).", "r²SCAN relaxation, 10 runs (126 to 129 atoms): 177 to 1,103 s each on 8 vCPUs (AMD EPYC, AMD EPYC 9755, Intel Xeon).", "r²SCAN single point, with a search for lower electronic states, in the DFT code, 7 runs (126 to 128 atoms): 340 to 2,190 s each on 16 vCPUs (AMD EPYC, Intel Xeon).", "r²SCAN single point, with a search for lower electronic states, in the DFT code, 3 runs (126 to 128 atoms): 34 to 65 s each on one H200.", "PBEsol stresses of the perfect crystal, for its lattice, in the DFT code (1 atoms): 5 s on 16 vCPUs (AMD EPYC).", "PBEsol single point, with a search for lower electronic states, in the DFT code, 3 runs (126 to 128 atoms): 19 to 23 s each on one H200.", "PBEsol single point, with a search for lower electronic states, in the DFT code, 3 runs (127 to 128 atoms): 144 to 450 s each on 16 vCPUs (AMD EPYC, Intel Xeon).", "RPBE stresses of the perfect crystal, for its lattice, in the DFT code (1 atoms): 4 s on 16 vCPUs (AMD EPYC).", "RPBE single point, with a search for lower electronic states, in the DFT code, 3 runs (126 to 128 atoms): 16 to 25 s each on one H200.", "RPBE single point, with a search for lower electronic states, in the DFT code, 3 runs (127 to 128 atoms): 100 to 663 s each on 16 vCPUs (AMD EPYC, Intel Xeon).", "r²SCAN relaxation (126 atoms): 16 s on one H200.", "r²SCAN relaxation, 5 runs (125 to 127 atoms): 367 to 1,109 s each on 16 vCPUs (AMD EPYC, Intel Xeon)."]}